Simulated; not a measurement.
{"material": "I4/mcm KN₃(001) on P-4m2 InGaAs₂(100) [zincblende (110)]", "family": "junctions of semiconductors and insulators", "design": {"substrate": "InGaAs2", "film": "KN3", "fit": 1}, "method": "One abrupt interface between two stoichiometric slabs in vacuum, at 0 K, with the film strained to the substrate. Indices are on the axes of each space group's standard setting. Each crystal was relaxed beforehand in r²SCAN+rVV10 in VASP. The learned potential PET-MAD ranked its faces and endings, and with D3 chose the arrangement, and but for magnetic metals and some other magnets set the film's thinning and inner displacements and each slab's far face, which DFT holds as they are. r²SCAN+rVV10 in our DFT code (PAW, 480 eV, dipole correction) relaxed up to 6 Å on each side of the interface, and the same atoms of each slab alone, for up to three pairs of endings. The values are those of the pair with the highest work of separation less the cost of its two cuts, which is the potential's less what the bare slabs gain in DFT. Band edges are those of the unstrained bulk crystals in HSE06, plus any spin–orbit shift from r²SCAN in VASP, lined up by the atoms' potentials in each slab's middle, and followed to the interface along any field there.", "check_against_measurements": {"summary": "The valence offsets were compared with published measurements on 103 pairs, whatever face was measured, and the conduction offsets on 40, many of them derived from measured gaps. They were 0.91 and 0.93 eV off (root mean square). Half of the valence offsets were within 0.38 eV, but 19 missed by over 1 eV, and the worst by 3.9 eV. Sorted afterwards, those with a face that is said to be made neutral by a partly filled plane, or with a warning of a field, did no better than predicting no change, and those with a gap of over 6 eV were about 1.2 eV off. The work and the dipole are unchecked. About a fifth of the library was added after this comparison: most of its magnets, ordered alloys and semimetals, every crystal of over 24 atoms, and those with Pr, Nd or a noble gas.", "properties": {"valence offset": {"bar": "missed, with a mean error in a change of 0.92 eV, against a bar of 0.35 and 1.76 for predicting no change", "least_change_taken_as_resolved": "0.95 eV"}, "conduction offset": {"bar": "missed, with a mean error in a change of 0.70 eV, against a bar of 0.35 and 1.42 for predicting no change", "least_change_taken_as_resolved": "0.95 eV"}}}, "warnings": ["Under this face, InGaAs₂'s ordered cell has planes with unlike shares of In and Ga, where a random alloy's are alike. So its bare levels and the values belong to this ordering and ending, and needn't be the alloy's.", "InGaAs₂ is a small ordered cell, which stands for a crystal whose mixed atoms are usually disordered. Its gap and band edges may differ from a random one's by a few tenths of an eV.", "Nothing tests how far the two crystals would react in time, or whether this interface could be grown. Other faces, endings or oxygen contents can give very different values."], "caution": "Some of these results are doubtful; see the notes after them.", "substrate": {"formula": "InGaAs2", "space_group": "P-4m2", "lattice_lengths_A": [4.129, 4.129, 5.929], "face": "(100)", "cells_in_the_ending": 1, "outer_planes_before_relaxing": "GaAs, InAs at 2.1 Å", "on_the_relaxed_bare_face": "each element's outermost atom lies at a depth of 0.0 Å for As, 0.8 Å for Ga and 2.2 Å for In", "hse06_gap_eV": 0.56, "r2scan_rvv10_gap_without_spin_orbit_coupling_eV": 0.33, "spin_orbit_coupling_included": true, "bare_ionisation_energy_eV": 5.18, "bare_electron_affinity_eV": 4.62}, "film": {"formula": "KN3", "space_group": "I4/mcm", "lattice_lengths_A": [6.058, 6.058, 6.907], "face": "(001)", "cells_in_the_ending": 1, "outer_planes_before_relaxing": "N₃, K₂ at 1.7 Å (the cut goes through a plane of N₆, and leaves it partly filled, with N₃)", "on_the_relaxed_bare_face": "each element's outermost atom lies at a depth of 0.0 Å for N and 1.4 Å for K", "note": "The lattice lengths are the unstrained crystal's, and the bare levels the strained film's.", "hse06_gap_eV": 5.52, "r2scan_rvv10_gap_without_spin_orbit_coupling_eV": 4.62, "spin_orbit_coupling_included": false, "bare_ionisation_energy_eV": 6.89, "bare_electron_affinity_eV": 1.37}, "fit": "2 cells of KN₃(001) on 3 of InGaAs₂(100), with [010] along [001], in 73.4 Å² and 168 atoms; the film is strained by +2.2% and −2.1% in the plane and +0.0% along its normal", "values": {"valence_offset_eV": -2.46, "conduction_offset_eV": 2.51, "work_of_separation_J_per_m2": 0.52, "shortest_distance_across_A": 2.08, "interface_dipole_eV": -0.75, "alignment": "straddling (type I), with the lower conduction edge in InGaAs₂ and the higher valence edge in InGaAs₂"}, "standard_errors": {}, "definitions": {"valence_offset_eV": "The film's valence edge less the substrate's.", "conduction_offset_eV": "The film's conduction edge less the substrate's.", "work_of_separation_J_per_m2": "The energy to part the interface into two relaxed slabs, with the film still strained.", "shortest_distance_across_A": "The shortest distance between an atom of the substrate and one of the film.", "interface_dipole_eV": "How far joining raises the film's levels against the substrate's, from where a common vacuum level puts them."}, "search": ["the learned potential PET-MAD, with D3's dispersion, relaxed 32 placings of 2 pairs of endings, and has a work of separation of 0.51 J/m² for this one", "InGaAs₂ ends, before relaxing and in one cell of its face, in GaAs, InAs at 2.1 Å", "KN₃ ends, before relaxing and in one cell of its face, in N₃, K₂ at 1.7 Å (the cut goes through a plane of N₆, and leaves it partly filled, with N₃)", "InGaAs₂'s indices are on its ordered cell's axes, and its (100) is the (110) face of its parent zincblende"], "other_endings": ["in the same DFT with InGaAs₂ ending in InAs, GaAs at 2.1 Å, which ranks 0.05 J/m² behind: valence offset −2.50 eV, conduction offset +2.46 eV, dipole −0.55 eV and work of separation 0.47 J/m², with a bare ionisation energy of 4.94 eV for InGaAs₂ and N–In nearest across (its joined cell's furthest atom, of N, moved 1.69 Å; less sure, for a rearranged joined cell)"], "bonding": "shortest distance across 2.08 Å (N–Ga, the film's atom first); contacts within 1.17 times their covalent radii and 0.7 Å of both atoms' shortest: N–Ga 2.7 per nm² at 2.08–2.10 Å, K–As 4.1 per nm² at 3.26–3.69 Å", "structure": {"cell_A": [[0.0, 5.929, 0.0], [-12.386, 0.0, 0.0], [0.0, 0.0, 60.48]], "symbols": "In As Ga As In As Ga As In As Ga As In As Ga As In As Ga As In As Ga As In As Ga As In As Ga As In As Ga As In As Ga As In As Ga As In As Ga As In As Ga As In As Ga As In As Ga As In As Ga As In As Ga As In As Ga As N N N K K N N N N N N K K N N N N N N K K N N N N N N K K N N N N N N K K N N N N N N K K N N N N N N K K N N N N N N K K N N N N N N K K N N N N N N K K N N N N N N K K N N N N N N K K N N N", "substrate_atoms": 72, "positions_from_the_learned_potential_A": [[-8.26, 5.51, 8.33], [-6.2, 4.1, 7.69], [-6.19, 2.98, 9.89], [-8.26, 1.6, 9.94], [-8.26, 5.92, 12.03], [-6.19, 4.31, 12.01], [-6.19, 2.96, 14.08], [-8.26, 1.6, 14.08], [-8.26, 0.0, 16.15], [-6.19, 4.33, 16.15], [-6.19, 2.96, 18.21], [-8.26, 1.6, 18.21], [-8.26, 0.0, 20.27], [-6.19, 4.33, 20.27], [-6.19, 2.96, 22.34], [-8.26, 1.6, 22.34], [-8.26, 0.0, 24.4], [-6.19, 4.33, 24.4], [-6.18, 2.93, 26.43], [-8.25, 1.58, 26.48], [-8.21, 5.93, 28.6], [-6.17, 4.31, 28.45], [-6.18, 2.74, 30.32], [-8.29, 1.48, 30.76], [-4.13, 5.51, 8.33], [-2.07, 4.1, 7.69], [-2.06, 2.98, 9.89], [-4.13, 1.6, 9.94], [-4.13, 5.92, 12.03], [-2.06, 4.31, 12.01], [-2.06, 2.96, 14.08], [-4.13, 1.6, 14.08], [-4.13, 0.0, 16.15], [-2.06, 4.33, 16.15], [-2.06, 2.96, 18.21], [-4.13, 1.6, 18.21], [-4.13, 0.0, 20.27], [-2.06, 4.33, 20.27], [-2.06, 2.96, 22.34], [-4.13, 1.6, 22.34], [-4.13, 0.0, 24.4], [-2.06, 4.33, 24.4], [-2.07, 2.96, 26.46], [-4.12, 1.56, 26.51], [-4.15, 0.03, 28.68], [-2.1, 4.35, 28.49], [-2.16, 2.76, 30.35], [-4.16, 1.41, 30.89], [-0.01, 5.51, 8.33], [-10.33, 4.1, 7.69], [-10.32, 2.98, 9.89], [-12.39, 1.6, 9.94], [-12.38, 5.92, 12.03], [-10.32, 4.31, 12.01], [-10.32, 2.96, 14.08], [0.0, 1.6, 14.08], [0.0, 0.0, 16.15], [-10.32, 4.33, 16.15], [-10.32, 2.96, 18.21], [0.0, 1.6, 18.21], [0.0, 0.0, 20.27], [-10.32, 4.33, 20.27], [-10.32, 2.96, 22.34], [0.0, 1.6, 22.34], [0.0, 0.0, 24.4], [-10.32, 4.33, 24.4], [-10.33, 2.94, 26.43], [-0.01, 1.56, 26.51], [-0.04, 0.05, 28.7], [-10.33, 4.4, 28.41], [-10.31, 2.63, 30.04], [-12.35, 1.61, 30.85], [-4.48, 1.88, 52.78], [-3.6, 1.1, 52.77], [-5.36, 2.66, 52.79], [-4.48, 4.85, 51.35], [-7.57, 1.88, 51.37], [-1.38, 4.85, 49.56], [-4.48, 1.88, 49.65], [-6.73, 4.03, 49.57], [-2.23, 5.66, 49.56], [-5.32, 1.06, 49.64], [-3.64, 2.7, 49.65], [-7.57, 1.89, 47.85], [-4.48, 4.85, 47.85], [-4.48, 1.88, 46.11], [-7.57, 4.85, 46.11], [-3.62, 1.08, 46.1], [-5.33, 2.68, 46.11], [-2.23, 4.03, 46.11], [-6.72, 5.67, 46.11], [-4.48, 4.84, 44.38], [-7.57, 1.88, 44.38], [-7.57, 4.85, 42.65], [-4.48, 1.88, 42.65], [-6.72, 4.05, 42.65], [-2.23, 5.65, 42.66], [-5.33, 1.06, 42.65], [-3.62, 2.7, 42.65], [-7.57, 1.88, 40.93], [-4.48, 4.85, 40.92], [-4.48, 1.88, 39.2], [-7.57, 4.85, 39.2], [-3.62, 1.08, 39.2], [-5.33, 2.68, 39.2], [-2.23, 4.03, 39.2], [-6.72, 5.67, 39.2], [-4.49, 4.84, 37.4], [-7.55, 1.9, 37.47], [-7.56, 4.85, 35.7], [-4.49, 1.87, 35.52], [-6.72, 4.03, 35.62], [-2.24, 5.64, 35.67], [-5.33, 1.05, 35.49], [-3.65, 2.69, 35.56], [-7.6, 1.85, 33.95], [-4.4, 4.88, 33.75], [-7.41, 4.26, 32.34], [-2.37, 3.93, 32.04], [-6.3, 4.04, 31.95], [-10.67, 1.88, 52.78], [-9.79, 1.1, 52.77], [-11.55, 2.66, 52.79], [-10.68, 4.85, 51.35], [-1.38, 1.88, 51.37], [-7.57, 4.85, 49.56], [-10.67, 1.88, 49.65], [-0.53, 4.03, 49.57], [-8.42, 5.66, 49.56], [-11.52, 1.06, 49.64], [-9.83, 2.7, 49.65], [-1.38, 1.89, 47.85], [-10.67, 4.85, 47.85], [-10.67, 1.88, 46.11], [-1.38, 4.85, 46.11], [-9.82, 1.08, 46.1], [-11.52, 2.68, 46.11], [-8.43, 4.03, 46.11], [-0.53, 5.67, 46.11], [-10.67, 4.84, 44.38], [-1.38, 1.88, 44.38], [-1.38, 4.85, 42.65], [-10.67, 1.88, 42.65], [-0.53, 4.05, 42.65], [-8.42, 5.65, 42.66], [-11.52, 1.06, 42.65], [-9.82, 2.7, 42.65], [-1.38, 1.88, 40.93], [-10.67, 4.85, 40.92], [-10.67, 1.88, 39.2], [-1.38, 4.85, 39.2], [-9.82, 1.08, 39.2], [-11.52, 2.68, 39.2], [-8.43, 4.03, 39.2], [-0.53, 5.67, 39.2], [-10.68, 4.85, 37.52], [-1.41, 1.86, 37.48], [-1.4, 4.82, 35.74], [-10.68, 1.89, 35.75], [-0.56, 4.0, 35.8], [-8.39, 5.68, 35.78], [-11.54, 1.08, 35.76], [-9.82, 2.69, 35.72], [-1.39, 1.82, 33.93], [-10.67, 4.88, 34.14], [-1.46, 4.56, 32.46], [-8.47, 4.44, 32.75], [-0.6, 5.19, 32.92]], "relaxed_positions_A": [[-8.26, 5.51, 8.33], [-6.2, 4.1, 7.69], [-6.19, 2.98, 9.89], [-8.26, 1.6, 9.94], [-8.26, 5.92, 12.03], [-6.19, 4.31, 12.01], [-6.19, 2.96, 14.08], [-8.26, 1.6, 14.08], [-8.26, 0.0, 16.15], [-6.19, 4.33, 16.15], [-6.19, 2.96, 18.21], [-8.26, 1.6, 18.21], [-8.26, 0.0, 20.27], [-6.19, 4.33, 20.27], [-6.19, 2.96, 22.34], [-8.26, 1.6, 22.34], [-8.26, 0.0, 24.4], [-6.19, 4.33, 24.4], [-6.18, 2.94, 26.42], [-8.25, 1.58, 26.49], [-8.2, 5.92, 28.6], [-6.16, 4.3, 28.46], [-6.17, 2.71, 30.31], [-8.29, 1.47, 30.78], [-4.13, 5.51, 8.33], [-2.07, 4.1, 7.69], [-2.06, 2.98, 9.89], [-4.13, 1.6, 9.94], [-4.13, 5.92, 12.03], [-2.06, 4.31, 12.01], [-2.06, 2.96, 14.08], [-4.13, 1.6, 14.08], [-4.13, 0.0, 16.15], [-2.06, 4.33, 16.15], [-2.06, 2.96, 18.21], [-4.13, 1.6, 18.21], [-4.13, 0.0, 20.27], [-2.06, 4.33, 20.27], [-2.06, 2.96, 22.34], [-4.13, 1.6, 22.34], [-4.13, 0.0, 24.4], [-2.06, 4.33, 24.4], [-2.06, 2.96, 26.45], [-4.12, 1.56, 26.52], [-4.14, 0.01, 28.67], [-2.08, 4.34, 28.49], [-2.14, 2.73, 30.33], [-4.15, 1.39, 30.9], [-0.01, 5.51, 8.33], [-10.33, 4.1, 7.69], [-10.32, 2.98, 9.89], [-12.39, 1.6, 9.94], [-12.38, 5.92, 12.03], [-10.32, 4.31, 12.01], [-10.32, 2.96, 14.08], [0.0, 1.6, 14.08], [0.0, 0.0, 16.15], [-10.32, 4.33, 16.15], [-10.32, 2.96, 18.21], [0.0, 1.6, 18.21], [0.0, 0.0, 20.27], [-10.32, 4.33, 20.27], [-10.32, 2.96, 22.34], [0.0, 1.6, 22.34], [0.0, 0.0, 24.4], [-10.32, 4.33, 24.4], [-10.33, 2.94, 26.42], [-0.01, 1.57, 26.52], [-0.03, 0.05, 28.7], [-10.32, 4.4, 28.43], [-10.29, 2.64, 30.06], [-12.33, 1.61, 30.87], [-4.5, 1.88, 52.71], [-3.62, 1.1, 52.7], [-5.38, 2.66, 52.71], [-4.51, 4.85, 51.28], [-7.6, 1.89, 51.29], [-1.4, 4.85, 49.49], [-4.5, 1.88, 49.57], [-6.75, 4.03, 49.5], [-2.25, 5.66, 49.49], [-5.35, 1.06, 49.57], [-3.66, 2.7, 49.57], [-7.6, 1.89, 47.77], [-4.5, 4.85, 47.77], [-4.5, 1.88, 46.03], [-7.6, 4.85, 46.03], [-3.65, 1.08, 46.03], [-5.35, 2.68, 46.04], [-2.26, 4.03, 46.03], [-6.74, 5.67, 46.03], [-4.5, 4.85, 44.3], [-7.6, 1.89, 44.3], [-7.6, 4.85, 42.58], [-4.5, 1.88, 42.58], [-6.74, 4.05, 42.57], [-2.25, 5.65, 42.58], [-5.35, 1.07, 42.58], [-3.65, 2.7, 42.58], [-7.6, 1.88, 40.85], [-4.5, 4.85, 40.85], [-4.5, 1.88, 39.12], [-7.6, 4.85, 39.12], [-3.65, 1.08, 39.12], [-5.35, 2.68, 39.13], [-2.26, 4.03, 39.12], [-6.74, 5.67, 39.12], [-4.5, 4.84, 37.34], [-7.57, 1.91, 37.4], [-7.57, 4.85, 35.7], [-4.49, 1.89, 35.56], [-6.72, 4.04, 35.61], [-2.26, 5.65, 35.7], [-5.34, 1.07, 35.56], [-3.64, 2.7, 35.56], [-7.6, 1.8, 33.94], [-4.39, 4.93, 33.7], [-7.35, 4.26, 32.37], [-2.4, 3.9, 32.04], [-6.26, 4.03, 31.94], [-10.69, 1.88, 52.71], [-9.81, 1.1, 52.7], [-11.57, 2.66, 52.71], [-10.7, 4.85, 51.28], [-1.4, 1.89, 51.29], [-7.6, 4.85, 49.49], [-10.7, 1.88, 49.57], [-0.56, 4.03, 49.5], [-8.44, 5.66, 49.49], [-11.54, 1.06, 49.57], [-9.85, 2.7, 49.57], [-1.4, 1.89, 47.77], [-10.7, 4.85, 47.77], [-10.69, 1.88, 46.03], [-1.4, 4.85, 46.03], [-9.84, 1.08, 46.03], [-11.54, 2.68, 46.04], [-8.45, 4.03, 46.03], [-0.55, 5.67, 46.03], [-10.69, 4.85, 44.3], [-1.4, 1.89, 44.3], [-1.4, 4.85, 42.58], [-10.69, 1.88, 42.58], [-0.55, 4.05, 42.57], [-8.45, 5.65, 42.58], [-11.55, 1.07, 42.58], [-9.84, 2.7, 42.58], [-1.4, 1.88, 40.85], [-10.69, 4.85, 40.85], [-10.69, 1.88, 39.12], [-1.4, 4.85, 39.12], [-9.84, 1.08, 39.12], [-11.54, 2.68, 39.13], [-8.45, 4.03, 39.12], [-0.55, 5.67, 39.12], [-10.69, 4.84, 37.43], [-1.42, 1.86, 37.41], [-1.41, 4.83, 35.77], [-10.69, 1.9, 35.7], [-0.57, 4.02, 35.82], [-8.41, 5.66, 35.79], [-11.54, 1.09, 35.73], [-9.83, 2.7, 35.67], [-1.39, 1.85, 33.9], [-10.68, 4.92, 33.98], [-1.53, 4.57, 32.49], [-8.4, 4.45, 32.8], [-0.7, 5.21, 32.99]], "largest_force_eV_per_A": 0.077}, "notes_on_the_results": {"warnings": ["KN₃'s bare levels, and so the dipole, are those of its partly filled plane, and may be far from a real surface's. So may the line-up, where the crystals hardly bond.", "The joined cell has rearranged, moving an atom of N in KN₃ by 1.7 Å, and another search could end elsewhere."]}, "run_times": ["structure search with the learned potential PET-MAD and D3 (168 atoms): 730 s on 16 vCPUs (AMD EPYC).", "r²SCAN+rVV10 potentials and edges of a bulk crystal in our DFT code, 2 runs (4 to 8 atoms): 4 to 6 s each on 16 vCPUs (AMD EPYC).", "HSE06 band edges of a bulk crystal in our DFT code, 2 runs (4 to 8 atoms): 7 to 11 s each on 16 vCPUs (AMD EPYC).", "r²SCAN+rVV10 relaxation of a slab in our DFT code, 5 runs (72 to 168 atoms): 91 to 1,300 s each on 16 vCPUs (AMD EPYC, Intel Xeon).", "r²SCAN+rVV10 single point of a slab in our DFT code, 5 runs (72 to 168 atoms): 39 to 239 s each on 16 vCPUs (AMD EPYC, Intel Xeon)."]}